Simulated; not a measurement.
{"film": "WSi2", "about": "The clean faces of a conductor for atomic layer deposition.", "method": "Plane-wave PAW DFT, with no Hubbard U or spin–orbit coupling. rev-vdW-DF2 made the structures, and the other functionals are single points on those. Each energy had a search for lower electronic states, and is extrapolated to no smearing. optB88-vdW is close kin to rev-vdW-DF2, so their agreement shows little, and RPBE has no dispersion, which leaves layered and molecular crystals strained or unbound. Each slab is at least 12 Å thick, with the same ending on both sides and its middle held, and was shaken and relaxed in the face's smallest cell, so no larger reconstruction was searched. optB88-vdW and RPBE have spin on a slab only where rev-vdW-DF2 found a moment. Only up to nine faces with the smallest cells were tried, and none whose two sides can't be alike. Surface energies are at the middle of the range of chemical potentials, whose limits are where the film lies beside its neighbours among the solids that were calculated, by each functional's static energies. The indices are those of a cell with sides of 3.226, 3.226 and 7.858 Å.", "lab_check": "These surface energies and work functions haven't been checked against measurements.", "crystal_in_rev-vdW-DF2": {"space_group": "I4/mmm (139)", "cell_of_the_indices": {"a_Å": 3.226, "b_Å": 3.226, "c_Å": 7.858, "alpha": 90.0, "beta": 90.0, "gamma": 90.0}}, "Si-poor_and_rich_neighbours": {"rev-vdW-DF2": ["W", "Si"], "r²SCAN+rVV10": ["W", "Si"], "optB88-vdW": ["W", "Si"], "RPBE": ["W", "Si"]}, "faces": [{"face": "(112), ending 3", "outer_planes_as_cut_with_their_depths_in_Å": "Si 0.0; Si 0.7; W 1.3; Si 2.0", "cell_in_Å²": 20.7, "surface_energy_in_J/m²": {"rev-vdW-DF2": 2.22, "r²SCAN+rVV10": 2.48, "optB88-vdW": 2.06, "RPBE": 1.86}, "rev-vdW-DF2_at_the_Si-poor_and_rich_limits": [2.39, 2.05], "work_function_in_eV": {"rev-vdW-DF2": 4.7, "r²SCAN+rVV10": 4.65, "optB88-vdW": 4.72, "RPBE": 4.46}, "largest_move_in_rev-vdW-DF2_in_Å": 0.21}, {"face": "(101), ending 1", "outer_planes_as_cut_with_their_depths_in_Å": "Si 0.0; W 1.0; Si 2.0; Si 3.0", "cell_in_Å²": 13.7, "surface_energy_in_J/m²": {"rev-vdW-DF2": 2.31, "r²SCAN+rVV10": 2.55, "optB88-vdW": 2.1, "RPBE": 1.95}, "work_function_in_eV": {"rev-vdW-DF2": 5.18, "r²SCAN+rVV10": 5.17, "optB88-vdW": 5.19, "RPBE": 4.93}, "largest_move_in_rev-vdW-DF2_in_Å": 0.13}, {"face": "(110)", "outer_planes_as_cut_with_their_depths_in_Å": "WSi2 0.0; WSi2 2.3; WSi2 4.6; WSi2 6.8", "cell_in_Å²": 17.9, "surface_energy_in_J/m²": {"rev-vdW-DF2": 2.53, "r²SCAN+rVV10": 2.73, "optB88-vdW": 2.35, "RPBE": 2.12}, "work_function_in_eV": {"rev-vdW-DF2": 4.55, "r²SCAN+rVV10": 4.33, "optB88-vdW": 4.54, "RPBE": 4.18}, "largest_move_in_rev-vdW-DF2_in_Å": 0.12}, {"face": "(211), ending 1", "outer_planes_as_cut_with_their_depths_in_Å": "Si 0.0; W 0.5; Si 1.0; Si 1.4", "cell_in_Å²": 28.8, "surface_energy_in_J/m²": {"rev-vdW-DF2": 2.54, "r²SCAN+rVV10": 2.76, "optB88-vdW": 2.33, "RPBE": 2.14}, "work_function_in_eV": {"rev-vdW-DF2": 4.78, "r²SCAN+rVV10": 4.68, "optB88-vdW": 4.79, "RPBE": 4.48}, "largest_move_in_rev-vdW-DF2_in_Å": 0.2}, {"face": "(102), ending 1", "outer_planes_as_cut_with_their_depths_in_Å": "Si 0.0; W 0.4; Si 0.8; Si 1.2", "cell_in_Å²": 32.8, "surface_energy_in_J/m²": {"rev-vdW-DF2": 2.54, "r²SCAN+rVV10": 2.8, "optB88-vdW": 2.33, "RPBE": 2.16}, "work_function_in_eV": {"rev-vdW-DF2": 4.86, "r²SCAN+rVV10": 4.78, "optB88-vdW": 4.87, "RPBE": 4.57}, "largest_move_in_rev-vdW-DF2_in_Å": 0.13}, {"face": "(103)", "outer_planes_as_cut_with_their_depths_in_Å": "WSi2 0.0; WSi 2.0; Si 2.1; WSi2 4.1", "cell_in_Å²": 20.1, "surface_energy_in_J/m²": {"rev-vdW-DF2": 2.58, "r²SCAN+rVV10": 2.86, "optB88-vdW": 2.38, "RPBE": 2.2}, "work_function_in_eV": {"rev-vdW-DF2": 4.73, "r²SCAN+rVV10": 4.62, "optB88-vdW": 4.73, "RPBE": 4.41}, "largest_move_in_rev-vdW-DF2_in_Å": 0.12}, {"face": "(112), ending 1", "outer_planes_as_cut_with_their_depths_in_Å": "Si 0.0; W 0.7; Si 1.3; Si 2.0", "cell_in_Å²": 20.7, "surface_energy_in_J/m²": {"rev-vdW-DF2": 2.59, "r²SCAN+rVV10": 2.84, "optB88-vdW": 2.35, "RPBE": 2.22}, "work_function_in_eV": {"rev-vdW-DF2": 4.9, "r²SCAN+rVV10": 4.81, "optB88-vdW": 4.91, "RPBE": 4.61}, "largest_move_in_rev-vdW-DF2_in_Å": 0.44}, {"face": "(211), ending 3", "outer_planes_as_cut_with_their_depths_in_Å": "Si 0.0; Si 0.5; W 0.9; Si 1.4", "cell_in_Å²": 28.8, "surface_energy_in_J/m²": {"rev-vdW-DF2": 2.6, "r²SCAN+rVV10": 2.87, "optB88-vdW": 2.42, "RPBE": 2.23}, "rev-vdW-DF2_at_the_Si-poor_and_rich_limits": [2.72, 2.48], "work_function_in_eV": {"rev-vdW-DF2": 5.21, "r²SCAN+rVV10": 5.19, "optB88-vdW": 5.23, "RPBE": 4.96}, "largest_move_in_rev-vdW-DF2_in_Å": 0.28}, {"face": "(102), ending 3", "outer_planes_as_cut_with_their_depths_in_Å": "Si 0.0; Si 0.4; W 0.8; Si 1.2", "cell_in_Å²": 32.8, "surface_energy_in_J/m²": {"rev-vdW-DF2": 2.64, "r²SCAN+rVV10": 2.98, "optB88-vdW": 2.46, "RPBE": 2.28}, "rev-vdW-DF2_at_the_Si-poor_and_rich_limits": [2.75, 2.53], "work_function_in_eV": {"rev-vdW-DF2": 5.19, "r²SCAN+rVV10": 5.16, "optB88-vdW": 5.2, "RPBE": 4.92}, "largest_move_in_rev-vdW-DF2_in_Å": 0.18}, {"face": "(001), ending 1", "outer_planes_as_cut_with_their_depths_in_Å": "Si 0.0; W 1.3; Si 2.6; Si 3.9", "cell_in_Å²": 10.4, "surface_energy_in_J/m²": {"rev-vdW-DF2": 2.66, "r²SCAN+rVV10": 2.95, "optB88-vdW": 2.44, "RPBE": 2.36}, "work_function_in_eV": {"rev-vdW-DF2": 4.69, "r²SCAN+rVV10": 4.68, "optB88-vdW": 4.71, "RPBE": 4.45}, "largest_move_in_rev-vdW-DF2_in_Å": 0.05}, {"face": "(101), ending 3", "outer_planes_as_cut_with_their_depths_in_Å": "Si 0.0; Si 1.0; W 2.0; Si 3.0", "cell_in_Å²": 13.7, "surface_energy_in_J/m²": {"rev-vdW-DF2": 2.69, "r²SCAN+rVV10": 3.12, "optB88-vdW": 2.52, "RPBE": 2.39}, "rev-vdW-DF2_at_the_Si-poor_and_rich_limits": [2.95, 2.43], "work_function_in_eV": {"rev-vdW-DF2": 5.71, "r²SCAN+rVV10": 5.79, "optB88-vdW": 5.72, "RPBE": 5.5}, "largest_move_in_rev-vdW-DF2_in_Å": 0.35}, {"face": "(213)", "outer_planes_as_cut_with_their_depths_in_Å": "WSi2 0.0; WSi2 1.3; WSi2 2.5; WSi2 3.8", "cell_in_Å²": 32.4, "surface_energy_in_J/m²": {"rev-vdW-DF2": 2.7, "r²SCAN+rVV10": 2.97, "optB88-vdW": 2.48, "RPBE": 2.3}, "work_function_in_eV": {"rev-vdW-DF2": 4.53, "r²SCAN+rVV10": 4.38, "optB88-vdW": 4.54, "RPBE": 4.19}, "largest_move_in_rev-vdW-DF2_in_Å": 0.17}, {"face": "(100)", "outer_planes_as_cut_with_their_depths_in_Å": "WSi2 0.0; WSi2 1.6; WSi2 3.2; WSi2 4.8", "cell_in_Å²": 25.4, "surface_energy_in_J/m²": {"rev-vdW-DF2": 2.86, "r²SCAN+rVV10": 3.16, "optB88-vdW": 2.66, "RPBE": 2.5}, "work_function_in_eV": {"rev-vdW-DF2": 5.14, "r²SCAN+rVV10": 5.1, "optB88-vdW": 5.15, "RPBE": 4.84}, "largest_move_in_rev-vdW-DF2_in_Å": 0.16, "magnetic_in": ["r²SCAN+rVV10"]}, {"face": "(001), ending 3", "outer_planes_as_cut_with_their_depths_in_Å": "Si 0.0; Si 1.3; W 2.6; Si 3.9", "cell_in_Å²": 10.4, "surface_energy_in_J/m²": {"rev-vdW-DF2": 2.94, "r²SCAN+rVV10": 3.39, "optB88-vdW": 2.84, "RPBE": 2.64}, "rev-vdW-DF2_at_the_Si-poor_and_rich_limits": [3.28, 2.6], "work_function_in_eV": {"rev-vdW-DF2": 5.29, "r²SCAN+rVV10": 5.32, "optB88-vdW": 5.31, "RPBE": 5.08}, "largest_move_in_rev-vdW-DF2_in_Å": 0.07}, {"face": "(102), ending 2", "outer_planes_as_cut_with_their_depths_in_Å": "W 0.0; Si 0.4; Si 0.8; W 1.2", "cell_in_Å²": 32.8, "surface_energy_in_J/m²": {"rev-vdW-DF2": 3.3, "r²SCAN+rVV10": 3.63, "optB88-vdW": 3.05, "RPBE": 2.89}, "rev-vdW-DF2_at_the_Si-poor_and_rich_limits": [3.2, 3.41], "work_function_in_eV": {"rev-vdW-DF2": 4.41, "r²SCAN+rVV10": 4.2, "optB88-vdW": 4.42, "RPBE": 4.0}, "largest_move_in_rev-vdW-DF2_in_Å": 0.18}, {"face": "(211), ending 2", "outer_planes_as_cut_with_their_depths_in_Å": "W 0.0; Si 0.5; Si 0.9; W 1.4", "cell_in_Å²": 28.8, "surface_energy_in_J/m²": {"rev-vdW-DF2": 3.33, "r²SCAN+rVV10": 3.62, "optB88-vdW": 3.07, "RPBE": 2.9}, "rev-vdW-DF2_at_the_Si-poor_and_rich_limits": [3.2, 3.45], "work_function_in_eV": {"rev-vdW-DF2": 4.1, "r²SCAN+rVV10": 3.85, "optB88-vdW": 4.11, "RPBE": 3.68}, "largest_move_in_rev-vdW-DF2_in_Å": 0.19}, {"face": "(112), ending 2", "outer_planes_as_cut_with_their_depths_in_Å": "W 0.0; Si 0.7; Si 1.3; W 2.0", "cell_in_Å²": 20.7, "surface_energy_in_J/m²": {"rev-vdW-DF2": 3.5, "r²SCAN+rVV10": 3.84, "optB88-vdW": 3.21, "RPBE": 3.08}, "rev-vdW-DF2_at_the_Si-poor_and_rich_limits": [3.33, 3.67], "work_function_in_eV": {"rev-vdW-DF2": 4.13, "r²SCAN+rVV10": 3.9, "optB88-vdW": 4.14, "RPBE": 3.67}, "largest_move_in_rev-vdW-DF2_in_Å": 0.21, "magnetic_in": ["r²SCAN+rVV10"]}, {"face": "(101), ending 2", "outer_planes_as_cut_with_their_depths_in_Å": "W 0.0; Si 1.0; Si 2.0; W 3.0", "cell_in_Å²": 13.7, "surface_energy_in_J/m²": {"rev-vdW-DF2": 4.16, "r²SCAN+rVV10": 4.53, "optB88-vdW": 3.85, "RPBE": 3.71}, "rev-vdW-DF2_at_the_Si-poor_and_rich_limits": [3.9, 4.42], "work_function_in_eV": {"rev-vdW-DF2": 4.24, "r²SCAN+rVV10": 4.02, "optB88-vdW": 4.24, "RPBE": 3.73}, "largest_move_in_rev-vdW-DF2_in_Å": 0.17, "magnetic_in": ["r²SCAN+rVV10"]}, {"face": "(001), ending 2", "outer_planes_as_cut_with_their_depths_in_Å": "W 0.0; Si 1.3; Si 2.6; W 3.9", "cell_in_Å²": 10.4, "surface_energy_in_J/m²": {"rev-vdW-DF2": 4.57, "r²SCAN+rVV10": 5.09, "optB88-vdW": 4.21, "RPBE": 4.11}, "rev-vdW-DF2_at_the_Si-poor_and_rich_limits": [4.23, 4.91], "work_function_in_eV": {"rev-vdW-DF2": 4.6, "r²SCAN+rVV10": 4.47, "optB88-vdW": 4.6, "RPBE": 4.2}, "largest_move_in_rev-vdW-DF2_in_Å": 0.09}], "lowest": {"rev-vdW-DF2": "(112), ending 3", "r²SCAN+rVV10": "(112), ending 3", "optB88-vdW": "(112), ending 3", "RPBE": "(112), ending 3"}, "lowest_slab_in_rev-vdW-DF2": {"cell": {"a_Å": 4.543, "b_Å": 4.563, "c_Å": 26.0, "alpha": 90.0, "beta": 90.0, "gamma": 90.0}, "fractional_positions": "Si 0.5580 0.9998 0.2363; Si 0.2875 0.4997 0.2570; W 0.0467 0.9997 0.2833; Si 0.7823 0.4998 0.2987; Si 0.5433 0.9998 0.3334; W 0.2910 0.4998 0.3578; Si 0.0400 0.9999 0.3817; Si 0.7877 0.5000 0.4067; W 0.5386 0.0000 0.4334; Si 0.2917 0.5000 0.4584; Si 0.0377 0.0000 0.4842; W 0.7908 0.5000 0.5092; Si 0.5417 0.0001 0.5359; Si 0.2895 0.5000 0.5609; W 0.0384 0.9999 0.5848; Si 0.7862 0.5000 0.6092; Si 0.5471 0.9996 0.6439; W 0.2827 0.5000 0.6593; Si 0.0420 0.9989 0.6856; Si 0.7714 0.4938 0.7063"}, "run_times": ["rev-vdW-DF2 relaxation of a slab, 19 runs (11 to 33 atoms): 12 to 39 s each on 16 vCPUs (AMD EPYC).", "rev-vdW-DF2 single point, with a search for lower electronic states, 19 runs (11 to 33 atoms): 23 to 89 s each on 16 vCPUs (AMD EPYC).", "r²SCAN+rVV10 single point, with a search for lower electronic states, 19 runs (11 to 33 atoms): 42 to 242 s each on 16 vCPUs (AMD EPYC).", "optB88-vdW single point, with a search for lower electronic states, 19 runs (11 to 33 atoms): 6 to 17 s each on 16 vCPUs (AMD EPYC).", "RPBE single point, with a search for lower electronic states, 19 runs (11 to 33 atoms): 7 to 20 s each on 16 vCPUs (AMD EPYC)."]}